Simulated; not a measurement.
{"property": "energy of slip along a plane", "host": "GaN", "host_structure": "zinc-blende", "slip": "slip by 1/6[1 1 -2] on (1 1 1), in the glide set, beside an intrinsic fault, as in twinning", "series": ["The slip by 1/6[1 1 -2] on (1 1 1), in the glide set, beside an intrinsic fault, as in twinning in zinc-blende crystals", "Slip in zinc-blende GaN"], "definition": "It's the generalised stacking-fault energy: the excess over the perfect crystal, for each unit of area, as the crystal above a plane slips on that below. Its highest value is the unstable fault energy, and isn't a dislocation's Peierls barrier. On the straight path the atoms and the cell relax only along the normal. No atom relaxes along the vector, and the plane keeps its smallest cell, so a lower route may exist.", "method": "r²SCAN, with plane waves and PAW, in a leaning periodic cell of 16 atoms with no vacuum, and one slip plane in its 21 Å. The learned potential PET-MAD mapped 77 shifts, up to 0.6 Å to either side of the straight path. It found no route over 4% lower, and r²SCAN's top fell by under 2% when it was shaken and freed sideways. The plane waves faded out smoothly about a cutoff of 510 eV, with Gaussian smearing of 0.05 eV, and energies are taken to zero width. It was relaxed on 9×9×1 k-points, and its energy is on 14×14×1. The DFT code's search for lower electronic states ran on each final structure, and included magnetic ones. HSE06, PBEsol and LDA repeated the highest points and the end as single points on r²SCAN's structures, at 480, 480 and 480 eV. The structures were scaled by 1.000 for PBEsol and 0.991 for LDA, which brings the pure host to that functional's own volume. HSE06 took the coarser mesh, and its energies add r²SCAN's change from that to the finer one. There is no spin–orbit coupling, and no vibration or temperature. Neighbours are listed out to 2.38 Å, or to 1.22 times the nearest one's distance if that is more.", "known_errors": "The energy of slip hasn't been checked against measurements. Cells half as long again moved six curves' tops by 0.3% on average. A search on a wider grid, with about four times the points, found no lower unbroken path for any of 20 curves drawn at random.", "geometry_r2SCAN": {"vector_in_the_printed_cells_ang": [1.59, 0.918, 0.0], "its_length_ang": 1.837, "gap_between_the_atomic_planes_ang": 0.649}, "straight_path": {"highest_energy_mJ_per_m2": {"r2SCAN": 1819, "HSE06": 1822, "PBEsol": 1755, "LDA": 1875}, "agreement": "The methods agree on the sign. They span 120, or 7% of their mean size.", "its_share_of_the_vector": 0.5, "steepest_slope_r2SCAN_GPa": 32.98, "curve_r2SCAN": {"share_of_the_vector": [0.0, 0.1, 0.2, 0.3, 0.4, 0.5, 0.6, 0.7, 0.8, 0.9, 1.0], "energy_mJ_per_m2": [-53.7, 247, 829, 1363, 1706, 1819, 1700, 1353, 819, 241, -54.7], "restoring_stress_GPa": [0.0, 28.03, 32.4, 24.56, 12.51, -0.17, -12.81, -24.68, -32.26, -27.76, 0.0], "expansion_along_the_normal_ang": [-0.01, 0.02, 0.06, 0.11, 0.14, 0.16, 0.14, 0.11, 0.06, 0.01, -0.01], "gap_on_the_mesh_eV": [2.6, 2.39, 2.01, 1.73, 1.59, 1.56, 1.61, 1.78, 2.07, 2.45, 2.62], "shortest_distance_across_the_plane_ang": ["N–Ga 1.95", "N–Ga 1.88", "N–Ga 1.84", "N–Ga 1.81", "N–Ga 1.80", "N–Ga 1.80", "N–Ga 1.80", "N–Ga 1.81", "N–Ga 1.84", "N–Ga 1.88", "N–Ga 1.95"]}, "at_the_highest_point_r2SCAN": {"on_the_coarser_mesh_mJ_per_m2": 1821, "nearest_inequivalent_atoms": [{"element": "N", "height_ang": -2.99, "neighbours_ang": "1 Ga at 1.937, 3 Ga at 1.950", "bader_charge_e": -1.66}, {"element": "Ga", "height_ang": -2.34, "neighbours_ang": "1 N at 1.914, 3 N at 1.950", "bader_charge_e": 1.69}, {"element": "N", "height_ang": -0.42, "neighbours_ang": "2 Ga at 1.800, 1 Ga at 1.914", "bader_charge_e": -1.64}, {"element": "Ga", "height_ang": 0.42, "neighbours_ang": "2 N at 1.800, 1 N at 1.933", "bader_charge_e": 1.61}, {"element": "N", "height_ang": 2.35, "neighbours_ang": "1 Ga at 1.933, 3 Ga at 1.950", "bader_charge_e": -1.66}, {"element": "Ga", "height_ang": 3.01, "neighbours_ang": "1 N at 1.939, 3 N at 1.950", "bader_charge_e": 1.66}], "cell_ang": [[3.181, 0.0, 0.0], [1.59, 2.755, 0.0], [0.795, 0.459, 20.933]], "atoms_ang": ["Ga 1.590 0.918 0.324", "N 1.590 0.918 2.262", "Ga 3.181 1.837 2.923", "N 3.181 1.837 4.861", "Ga 4.771 2.755 5.522", "N 4.771 2.755 7.460", "Ga 3.181 1.837 8.115", "N 3.181 1.837 10.029", "Ga 0.795 0.459 10.871", "N 0.795 0.459 12.805", "Ga 2.386 1.377 13.460", "N 2.386 1.377 15.399", "Ga 3.976 2.296 16.060", "N 3.976 2.296 17.998", "Ga 0.795 0.459 18.659", "N 0.795 0.459 20.597"]}}, "energy_at_the_straight_path's_end_mJ_per_m2": {"r2SCAN": -54.7, "HSE06": -72.0, "PBEsol": -47.5, "LDA": -46.1}, "perfect_crystal_r2SCAN": {"space_group": "F-43m (216)", "unstrained_cell_to_which_the_indices_refer": {"a_ang": 4.499, "b_ang": 4.499, "c_ang": 4.499, "alpha": 90.0, "beta": 90.0, "gamma": 90.0}, "bulk_modulus_at_fixed_shape_and_sites_GPa": 196, "unstrained_gap_eV": 2.18, "atoms": [{"element": "Ga", "neighbours_ang": "4 N at 1.948", "bader_charge_e": 1.66}, {"element": "N", "neighbours_ang": "4 Ga at 1.948", "bader_charge_e": -1.66}]}, "run_times": ["r²SCAN relaxation of the perfect crystal, in the DFT code (2 atoms): 8 s on 8 vCPUs (AMD EPYC).", "a search of paths of slip on the learned potential PET-MAD (10 atoms): 21 s on 16 vCPUs (AMD EPYC).", "r²SCAN single points of the perfect crystal, in the DFT code (16 atoms): 60 s on 8 vCPUs (Intel Xeon).", "r²SCAN relaxations and single points along a slip, in the DFT code, 2 runs (16 atoms): 151 to 701 s each on 16 vCPUs (Intel Xeon).", "HSE06 single points on r²SCAN's structures, in the DFT code (16 atoms): 356 s on 16 vCPUs (AMD EPYC 9755).", "PBEsol search for the perfect crystal's volume, in the DFT code (2 atoms): 4 s on 8 vCPUs (AMD EPYC).", "PBEsol single points on r²SCAN's structures, in the DFT code (16 atoms): 28 s on 16 vCPUs (AMD EPYC).", "LDA search for the perfect crystal's volume, in the DFT code (2 atoms): 5 s on 8 vCPUs (AMD EPYC).", "LDA single points on r²SCAN's structures, in the DFT code (16 atoms): 55 s on 16 vCPUs (AMD EPYC 9755)."]}